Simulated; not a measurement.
{"formula": "YNb3Se6", "space_group": "P6_3/mcm", "property": "orbital make-up of the electronic states", "method": {"name": "r²SCAN, with Löwdin's projections of the states", "program": "our DFT code", "known_error": "In our tests on 61 crystals, our DFT code and VASP agreed within 0.05 eV on a centre and 1 point on a share nine times in ten, but another choice of orbitals often changes a share by 10 to 60% of itself, and typically moves a centre by 0.1 eV, or by 0.3 for an early metal's d and 0.7 for a metal's p."}, "notes": ["Our DFT code projects the states on free atoms' orbitals, made orthogonal by Löwdin's method, and our own script averages over energy, so counts and shares are approximate.", "A shell's centre is the mean energy of the middle 80% of its filled states, over all its element's atoms, and its marks are the means around their 10% and 90% points. Its count includes its share of the bonds, so a formally empty shell has one too.", "Energies are from the valence-band top, and states are counted down to −17 eV. A shell may have gaps between its marks, so its centre is a mean and needn't be a level. Weight in a distant band can pull a mark far out, and the centre too.", "The shares of the highest filled and the lowest empty state are means over any states that are degenerate with them. Those within 0.3 eV can differ, since a flatter band nearby can outweigh that state.", "The rest of the states lies in shells that aren't named, such as most elements' outer s, or in no orbital, as between the atoms. Most metals' empty p shells aren't projected on, so their neighbours' counts and shares take in part of that weight.", "The d shell of Y is wide enough to take in part of the neighbours' states, so its weight in the filled states can be too high.", "These states are calculated without spin–orbit coupling, which would split Se 4p."], "caution": "The crystal's structure or ground state is in some doubt; see the notes after the results.", "structure": {"cell": {"a": 6.078, "c": 14.319}, "sites": [["Y", "2b", 0, 0, 0], ["Nb", "2a", 0, 0, 0.25], ["Nb", "4c", "1/3", "2/3", 0.25], ["Se", "12k", 0.3394, 0, 0.134]], "relaxed_in": "r²SCAN", "starting_structure": "a guess, made by putting other elements into another crystal's structure, and relaxing or resizing it with learned potentials"}, "values": {"filled_shells": {"Y 4d": {"electrons_per_atom": 1.8, "centre_eV": null, "lower_mark_eV": null, "upper_mark_eV": -1.4}, "Nb 4d": {"electrons_per_atom": 4.2, "centre_eV": -2.96, "lower_mark_eV": null, "upper_mark_eV": -0.7}, "Se 4p": {"electrons_per_atom": 4.4, "centre_eV": -4.02, "lower_mark_eV": -5.8, "upper_mark_eV": -2.4}}, "shares_within_0.3_eV_of_the_valence_band_top_percent": {"Nb 4d": 78, "Se 4p": 15, "Y 4d": 3, "the rest": 4}, "shares_within_0.3_eV_of_the_conduction_band_bottom_percent": {"Nb 4d": 45, "Y 4d": 32, "Se 4p": 11, "the rest": 12}, "shares_of_the_highest_filled_state_percent": {"Nb 4d": 73, "Se 4p": 22, "the rest": 5}, "shares_of_the_lowest_empty_state_percent": {"Nb 4d": 45, "Y 4d": 31, "Se 4p": 10, "the rest": 14}}, "ground_state": {"method": "r²SCAN", "program": "our DFT code", "energy_above_hull_meV_per_atom": 0, "magnetic_order": "none"}, "notes_on_the_results": {"notes": ["Part of Y 4d lies far down, among the s bands, which pull its lower mark down to −12.8 eV, and can pull its centre too, which comes out at −4.77 eV, so neither is given as a value.", "Part of Nb 4d lies far down, among the s bands, which pull its lower mark down to −8.1 eV, so that isn't given as a value.", "The remaining notes are on the crystal's structure and ground state.", "In r²SCAN, a gap as narrow as this crystal's is often half the real one, or less."]}, "run_times": {"this_property": ["Our DFT code, r²SCAN single point with density of states (20 atoms, 108 k-points, 484-point k-mesh for the density of states): 40 s on 16 vCPUs (Intel Xeon)."]}}